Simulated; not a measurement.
{"series": "Ordered monolayers: R = 11-aminoundecyl; R–COOH → RCOO* + H*", "what_changes": "the face", "about": "These values are gathered from the members' own records, and the series may have further members that aren't given here. A pair of members is compared in the methods that have both. The methods disagree on it if two put it in opposite orders, each by more than any stated margin, and it's otherwise too close to tell if one is within that margin. Signs are counted likewise. A percentage is null where the mean size is within the margin. Agreement between methods doesn't show that they're right.", "quantities": [{"quantity": "the energy of the equation, per molecule, in eV", "methods_and_checks": ["Plane-wave PAW DFT in VASP 6.6.1, at 0 K with no vibrations. rev-vdW-DF2 relaxed the structures, and r²SCAN+rVV10, optB88-vdW and BEEF-vdW are single points on those. Each member's value is that of its density nearest to close packing, of up to three, leaving out any so crowded that a sparser layer is over 0.1 eV lower per molecule and lower even per area, and if possible any with an unbound molecule. Its note gives that density, which also moves its values. These calculations missed our marks against measured monolayers, as their changes of work function are off by 69 to 87%, mostly too negative, and their energies are unchecked. A second, harder search of 55 random layers found a packing over 0.1 eV lower for 3 of them, by up to 0.3 eV (16%). It moved their changes of work function, which depend strongly on the packing, by about 0.14 eV (12%) on average, and by up to 1.6 eV."], "members": [{"member": "bare AlN(10-10)", "note": "At 4.32 molecules per nm².", "rev-vdW-DF2": -4.85, "r²SCAN+rVV10": -5.11, "optB88-vdW": -5.4, "BEEF-vdW": -4.52}, {"member": "bare Cu₂O(111)", "note": "At 3.23 molecules per nm². Protons moved as it relaxed. In each cell the molecules have given none to the face, where by the equation they give 1. The values are of the relaxed structure. One of the face's Cu has moved by 1.3 Å under the layer, and the values include that change of the face.", "rev-vdW-DF2": -2.38, "r²SCAN+rVV10": -2.46, "optB88-vdW": -2.81, "BEEF-vdW": -2.07}, {"member": "bare GaN(10-10)", "note": "At 4.06 molecules per nm².", "rev-vdW-DF2": -3.98, "r²SCAN+rVV10": -4.26, "optB88-vdW": -4.51, "BEEF-vdW": -3.58}, {"member": "bare anatase TiO₂(101)", "note": "At 5.17 molecules per nm².", "rev-vdW-DF2": -2.17, "r²SCAN+rVV10": -2.34, "optB88-vdW": -2.72, "BEEF-vdW": -1.47}, {"member": "bare monoclinic HfO₂(-111)", "note": "At 4.58 molecules per nm².", "rev-vdW-DF2": -3.02, "r²SCAN+rVV10": -3.29, "optB88-vdW": -3.54, "BEEF-vdW": -2.27}, {"member": "bare monoclinic HfO₂(001)", "note": "At 3.79 molecules per nm². One of the face's O has moved by 0.8 Å under the layer, and the values include that change of the face.", "rev-vdW-DF2": -3.27, "r²SCAN+rVV10": -3.57, "optB88-vdW": -3.82, "BEEF-vdW": -2.51}, {"member": "bare monoclinic WO₃(001)", "note": "At 3.69 molecules per nm². Protons moved as it relaxed. In each cell the molecules have given none to the face, where by the equation they give 2. The values are of the relaxed structure.", "rev-vdW-DF2": -2.22, "r²SCAN+rVV10": -2.32, "optB88-vdW": -2.74, "BEEF-vdW": -1.68}, {"member": "bare monoclinic ZrO₂(-111)", "note": "At 4.51 molecules per nm².", "rev-vdW-DF2": -2.87, "r²SCAN+rVV10": -3.1, "optB88-vdW": -3.4, "BEEF-vdW": -2.17}, {"member": "bare rutile SnO₂(110)", "note": "At 3.11 molecules per nm².", "rev-vdW-DF2": -3.22, "r²SCAN+rVV10": -3.54, "optB88-vdW": -3.71, "BEEF-vdW": -2.82}, {"member": "bare rutile TiO₂(110)", "note": "At 3.49 molecules per nm². Protons moved as it relaxed. In each cell the molecules have given 1 to the face, where by the equation they give 2. The values are of the relaxed structure.", "rev-vdW-DF2": -2.58, "r²SCAN+rVV10": -2.79, "optB88-vdW": -3.1, "BEEF-vdW": -1.98}, {"member": "bare wurtzite ZnO(10-10)", "note": "At 4.47 molecules per nm².", "rev-vdW-DF2": -2.9, "r²SCAN+rVV10": -3.07, "optB88-vdW": -3.42, "BEEF-vdW": -2.6}, {"member": "bare α-Al₂O₃(0001)", "note": "At 5.11 molecules per nm².", "rev-vdW-DF2": -3.07, "r²SCAN+rVV10": -3.22, "optB88-vdW": -3.62, "BEEF-vdW": -2.56}], "agreement": {"margin": 0.1, "all methods": {"on_each_member's_sign": {"agree": 12, "disagree": 0}, "on_each_pair's_order": {"agree": 52, "disagree": 2, "too_close_to_tell": 12}}, "r²SCAN+rVV10 against rev-vdW-DF2": {"on_each_member's_sign": {"agree": 12, "disagree": 0}, "on_each_pair's_order": {"agree": 62, "disagree": 0, "too_close_to_tell": 4}, "mean_difference": -0.212, "mean_absolute_difference_as_percent_of_the_mean_size": 7.0, "mean_absolute_difference_in_changes_between_members_as_percent_of_their_mean_size": 11.1}, "optB88-vdW against rev-vdW-DF2": {"on_each_member's_sign": {"agree": 12, "disagree": 0}, "on_each_pair's_order": {"agree": 59, "disagree": 0, "too_close_to_tell": 7}, "mean_difference": -0.522, "mean_absolute_difference_as_percent_of_the_mean_size": 17.1, "mean_absolute_difference_in_changes_between_members_as_percent_of_their_mean_size": 4.1}, "BEEF-vdW against rev-vdW-DF2": {"on_each_member's_sign": {"agree": 12, "disagree": 0}, "on_each_pair's_order": {"agree": 55, "disagree": 1, "too_close_to_tell": 10}, "mean_difference": 0.525, "mean_absolute_difference_as_percent_of_the_mean_size": 17.2, "mean_absolute_difference_in_changes_between_members_as_percent_of_their_mean_size": 24.8}}}, {"quantity": "the change of work function, in eV", "methods_and_checks": ["Plane-wave PAW DFT in VASP 6.6.1, at 0 K with no vibrations. rev-vdW-DF2 relaxed the structures, and r²SCAN+rVV10, optB88-vdW and BEEF-vdW are single points on those. Each member's value is that of its density nearest to close packing, of up to three, leaving out any so crowded that a sparser layer is over 0.1 eV lower per molecule and lower even per area, and if possible any with an unbound molecule. Its note gives that density, which also moves its values. These calculations missed our marks against measured monolayers, as their changes of work function are off by 69 to 87%, mostly too negative, and their energies are unchecked. A second, harder search of 55 random layers found a packing over 0.1 eV lower for 3 of them, by up to 0.3 eV (16%). It moved their changes of work function, which depend strongly on the packing, by about 0.14 eV (12%) on average, and by up to 1.6 eV."], "members": [{"member": "bare AlN(10-10)", "note": "At 4.32 molecules per nm².", "rev-vdW-DF2": -0.95, "r²SCAN+rVV10": -0.94, "optB88-vdW": -0.94, "BEEF-vdW": -0.8}, {"member": "bare Cu₂O(111)", "note": "At 3.23 molecules per nm². Protons moved as it relaxed. In each cell the molecules have given none to the face, where by the equation they give 1. The values are of the relaxed structure. One of the face's Cu has moved by 1.3 Å under the layer, and the values include that change of the face.", "rev-vdW-DF2": -2.04, "r²SCAN+rVV10": -2.09, "optB88-vdW": -2.03, "BEEF-vdW": -1.93}, {"member": "bare GaN(10-10)", "note": "At 4.06 molecules per nm².", "rev-vdW-DF2": -0.85, "r²SCAN+rVV10": -0.82, "optB88-vdW": -0.83, "BEEF-vdW": -0.71}, {"member": "bare anatase TiO₂(101)", "note": "At 5.17 molecules per nm².", "rev-vdW-DF2": -0.45, "r²SCAN+rVV10": -0.39, "optB88-vdW": -0.43, "BEEF-vdW": -0.34}, {"member": "bare monoclinic HfO₂(-111)", "note": "At 4.58 molecules per nm².", "rev-vdW-DF2": -2.22, "r²SCAN+rVV10": -2.22, "optB88-vdW": -2.21, "BEEF-vdW": -2.08}, {"member": "bare monoclinic HfO₂(001)", "note": "At 3.79 molecules per nm². One of the face's O has moved by 0.8 Å under the layer, and the values include that change of the face.", "rev-vdW-DF2": -3.1, "r²SCAN+rVV10": -3.17, "optB88-vdW": -3.11, "BEEF-vdW": -3.03}, {"member": "bare monoclinic WO₃(001)", "note": "At 3.69 molecules per nm². Protons moved as it relaxed. In each cell the molecules have given none to the face, where by the equation they give 2. The values are of the relaxed structure.", "rev-vdW-DF2": -1.82, "r²SCAN+rVV10": -1.88, "optB88-vdW": -1.83, "BEEF-vdW": -1.81}, {"member": "bare monoclinic ZrO₂(-111)", "note": "At 4.51 molecules per nm².", "rev-vdW-DF2": -1.94, "r²SCAN+rVV10": -1.93, "optB88-vdW": -1.93, "BEEF-vdW": -1.8}, {"member": "bare rutile SnO₂(110)", "note": "At 3.11 molecules per nm².", "rev-vdW-DF2": -2.5, "r²SCAN+rVV10": -2.56, "optB88-vdW": -2.5, "BEEF-vdW": -2.4}, {"member": "bare rutile TiO₂(110)", "note": "At 3.49 molecules per nm². Protons moved as it relaxed. In each cell the molecules have given 1 to the face, where by the equation they give 2. The values are of the relaxed structure.", "rev-vdW-DF2": -2.48, "r²SCAN+rVV10": -2.54, "optB88-vdW": -2.48, "BEEF-vdW": -2.39}, {"member": "bare wurtzite ZnO(10-10)", "note": "At 4.47 molecules per nm².", "rev-vdW-DF2": -1.08, "r²SCAN+rVV10": -1.01, "optB88-vdW": -1.07, "BEEF-vdW": -0.91}, {"member": "bare α-Al₂O₃(0001)", "note": "At 5.11 molecules per nm².", "rev-vdW-DF2": -0.54, "r²SCAN+rVV10": -0.48, "optB88-vdW": -0.53, "BEEF-vdW": -0.41}], "agreement": {"margin": 0.3, "all methods": {"on_each_member's_sign": {"agree": 12, "disagree": 0}, "on_each_pair's_order": {"agree": 52, "disagree": 0, "too_close_to_tell": 14}}, "r²SCAN+rVV10 against rev-vdW-DF2": {"on_each_member's_sign": {"agree": 12, "disagree": 0}, "on_each_pair's_order": {"agree": 54, "disagree": 0, "too_close_to_tell": 12}, "mean_difference": -0.005, "mean_absolute_difference_as_percent_of_the_mean_size": 2.7, "mean_absolute_difference_in_changes_between_members_as_percent_of_their_mean_size": 6.1}, "optB88-vdW against rev-vdW-DF2": {"on_each_member's_sign": {"agree": 12, "disagree": 0}, "on_each_pair's_order": {"agree": 53, "disagree": 0, "too_close_to_tell": 13}, "mean_difference": 0.00667, "mean_absolute_difference_as_percent_of_the_mean_size": 0.6, "mean_absolute_difference_in_changes_between_members_as_percent_of_their_mean_size": 1.1}, "BEEF-vdW against rev-vdW-DF2": {"on_each_member's_sign": {"agree": 12, "disagree": 0}, "on_each_pair's_order": {"agree": 52, "disagree": 0, "too_close_to_tell": 14}, "mean_difference": 0.113, "mean_absolute_difference_as_percent_of_the_mean_size": 6.8, "mean_absolute_difference_in_changes_between_members_as_percent_of_their_mean_size": 4.6}}}]}